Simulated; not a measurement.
{"series": "Local modes of Be_Ga–F_O in β-Ga₂O₃, by charge", "what_changes": "the charge", "about": "These values are gathered from the members' own records, and the series may have further members that aren't given here. A pair of members is compared in the methods that have both. The methods disagree on it if two put it in opposite orders, each by more than any stated margin, and it's otherwise too close to tell if one is within that margin. Signs are counted likewise. A percentage is null where the mean size is within the margin. Agreement between methods doesn't show that they're right.", "quantities": [{"quantity": "the harmonic wavenumber of the highest local vibrational mode of the defect's light atoms and their neighbours, in cm⁻¹", "methods_and_checks": ["Plane-wave PAW DFT in VASP, by finite displacements, in cells of 64 to 224 sites. Each method relaxes the defect itself, on one fixed lattice. A mode counts as local only outside the host's phonon bands, so a defect with none may still vibrate faster than one whose mode lies in a gap between them. Another method's value is for the mode that is highest in r²SCAN, though it may not be that method's own highest. It's r²SCAN's value times their ratio, which may be from a smaller cell or fewer k-points. A small v is a vacancy. For modes of heavier atoms, r²SCAN passed a check against 45 measured lines in semiconductors, with none in an oxide. It found no mode for one. Its harmonic values of the rest were 2.0% off on average and 9% at worst, and its changes between defects in one host were 8% off, with the right sign in 269 of the 270 that were over 3%. HSE06 was about 2% off, and PBEsol and RPBE 3 to 4% too low."], "members": [{"member": "0", "note": "In r²SCAN it lies 12% above the host's phonon bands. The light atom with the largest share is Be (69%), which is nearest to O at 1.57 Å and O at 1.57 Å.", "r²SCAN": 907.0, "HSE06": 917.0, "PBEsol": 897.0, "RPBE": 889.0}, {"member": "+1", "note": "In r²SCAN it lies 3% above the host's phonon bands, but so near them that the longest longitudinal optical waves, which the cell lacks, may reach it. The light atom with the largest share is Be (58%), which is nearest to O at 1.58 Å and O at 1.64 Å. A small gap between its levels may soften it.", "r²SCAN": 836.0}]}]}